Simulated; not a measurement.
{"series": "Adsorption of the hydrides of Si, P, S and Cl on a free monolayer of WSe₂, beyond DFT", "what_changes": "the element", "about": "These values are gathered from the members' own records, and the series may have further members that aren't given here. A pair of members is compared in the methods that have both. The methods disagree on it if two put it in opposite orders, each by more than any stated margin, and it's otherwise too close to tell if one is within that margin. Signs are counted likewise. A percentage is null where the mean size is within the margin. Agreement between methods doesn't show that they're right.", "quantities": [{"quantity": "adsorption energy, in eV", "methods_and_checks": ["Plane-wave PAW DFT, with one adsorbate in a periodic slab's cell. A learned potential proposed the poses, r²SCAN+rVV10 relaxed the best, and the other functionals took its lowest structure, which they relaxed again on metals and left as it was elsewhere, so another form may be lower in them. Each value is for the lowest structure found in which the adsorbate stays whole, counted from the clean slab and the free adsorbate, and is negative for binding. A member that reacted in every start, or in effect in its lowest structure, is missing. Reactions weren't searched for and no barrier was calculated, so a member with no remark on a lower product may be only metastable too. Members can also differ in their cell, as each one's coverage shows, and unlike surfaces in their slab's thickness and in how fully they're ended. The methods beyond DFT are single points on r²SCAN+rVV10's structures. The RPA takes the whole slab and PBEsol's orbitals, and rSE adds renormalised single excitations. A CCSD(T)-corrected value is RPA+rSE's on the slab, or failing that r²SCAN+rVV10's, plus CCSD(T)'s difference from it on a capped cluster."], "members": [{"member": "SiH4", "note": "0.7 per nm²; no bond to the surface; in r²SCAN+rVV10 its class is unchecked against measurements; in RPA+rSE its class is unchecked against measurements", "RPA+rSE": -0.17, "RPA": -0.14, "r²SCAN+rVV10": -0.18, "rev-vdW-DF2": -0.18, "RPBE-D3": -0.23, "HSE06-D3": -0.33, "ωB97M-V": -0.23}, {"member": "H2S", "note": "0.7 per nm²; no bond to the surface; in r²SCAN+rVV10 its class is unchecked against measurements; in RPA+rSE its class is unchecked against measurements", "RPA+rSE": -0.15, "RPA": -0.12, "r²SCAN+rVV10": -0.16, "rev-vdW-DF2": -0.16, "RPBE-D3": -0.2, "HSE06-D3": -0.27, "ωB97M-V": -0.19}, {"member": "HCl", "note": "0.7 per nm²; hydrogen-bonded; in r²SCAN+rVV10 its class is unchecked against measurements; in RPA+rSE its class is unchecked against measurements", "RPA+rSE": -0.14, "RPA": -0.1, "r²SCAN+rVV10": -0.16, "rev-vdW-DF2": -0.16, "RPBE-D3": -0.2, "HSE06-D3": -0.25, "ωB97M-V": -0.16}], "agreement": {"margin": 0.05, "all methods": {"on_each_member's_sign": {"agree": 3, "disagree": 0}, "on_each_pair's_order": {"agree": 0, "disagree": 0, "too_close_to_tell": 3}}, "RPA against RPA+rSE": {"on_each_member's_sign": {"agree": 3, "disagree": 0}, "on_each_pair's_order": {"agree": 0, "disagree": 0, "too_close_to_tell": 3}, "mean_difference": 0.0333, "mean_absolute_difference_as_percent_of_the_mean_size": 21.7, "mean_absolute_difference_in_changes_between_members_as_percent_of_their_mean_size": null}, "r²SCAN+rVV10 against RPA+rSE": {"on_each_member's_sign": {"agree": 3, "disagree": 0}, "on_each_pair's_order": {"agree": 0, "disagree": 0, "too_close_to_tell": 3}, "mean_difference": -0.0133, "mean_absolute_difference_as_percent_of_the_mean_size": 8.7, "mean_absolute_difference_in_changes_between_members_as_percent_of_their_mean_size": null}, "rev-vdW-DF2 against RPA+rSE": {"on_each_member's_sign": {"agree": 3, "disagree": 0}, "on_each_pair's_order": {"agree": 0, "disagree": 0, "too_close_to_tell": 3}, "mean_difference": -0.0133, "mean_absolute_difference_as_percent_of_the_mean_size": 8.7, "mean_absolute_difference_in_changes_between_members_as_percent_of_their_mean_size": null}, "RPBE-D3 against RPA+rSE": {"on_each_member's_sign": {"agree": 3, "disagree": 0}, "on_each_pair's_order": {"agree": 0, "disagree": 0, "too_close_to_tell": 3}, "mean_difference": -0.0567, "mean_absolute_difference_as_percent_of_the_mean_size": 37.0, "mean_absolute_difference_in_changes_between_members_as_percent_of_their_mean_size": null}, "HSE06-D3 against RPA+rSE": {"on_each_member's_sign": {"agree": 3, "disagree": 0}, "on_each_pair's_order": {"agree": 0, "disagree": 0, "too_close_to_tell": 3}, "mean_difference": -0.13, "mean_absolute_difference_as_percent_of_the_mean_size": 84.8, "mean_absolute_difference_in_changes_between_members_as_percent_of_their_mean_size": null}, "ωB97M-V against RPA+rSE": {"on_each_member's_sign": {"agree": 3, "disagree": 0}, "on_each_pair's_order": {"agree": 0, "disagree": 0, "too_close_to_tell": 3}, "mean_difference": -0.04, "mean_absolute_difference_as_percent_of_the_mean_size": 26.1, "mean_absolute_difference_in_changes_between_members_as_percent_of_their_mean_size": null}}}]}